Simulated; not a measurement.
{"material": "amorphous Mg₄₄Al₂₉Si₂₇ oxide", "family": "silicate, aluminate and oxynitride glasses", "design": {"Al": 29, "Mg": 44, "Sr": 0, "La": 0, "Y": 0, "Sc": 0, "Ta": 0, "Ti": 0, "nitrogen": 0}, "nominal_atomic_percent": {"Mg": 18.22, "Al": 12.01, "Si": 11.18, "O": 58.59}, "method": "One small cell of this glass, which a learned potential quenched from the melt. r²SCAN in the DFT code relaxed the atoms without spin, in a cell whose volume the potential had set, and HSE06 was run on the result. A gap lies between a cell's highest filled and lowest empty levels at Γ, so tail and defect states count. The formation energy is from the elements' crystals and O₂ and N₂ molecules, with no correction. The quench is many orders of magnitude faster than any real melt's, and the glass has no hydrogen or pores, so a deposited film may be denser or lighter. This composition may crystallise or unmix when it is really melted.", "check_against_measurements": "None of these values has been checked against measurements.", "atoms_in_the_cell": {"Al": 10, "Mg": 15, "O": 48, "Si": 9}, "shows_crystalline_order": false, "formation_energy_ev_per_atom": -2.958, "r2scan_gap_ev": 3.831, "hse06_gap_ev": 4.881, "relaxation": {"converged": true, "steps": 6, "energy_change_ev": -0.081, "largest_force_left_ev_per_angstrom": 0.036}, "structure_from_the_learned_potential": {"cubic_cell_side_angstrom": 10.006, "positions_angstrom": {"Al": [[7.835, 5.901, 8.988], [5.119, 7.251, 9.653], [1.843, 9.562, 9.885], [2.686, 7.435, 2.076], [7.555, 3.852, 6.611], [2.5, 9.761, 6.77], [5.408, 4.868, 1.082], [9.999, 7.162, 0.633], [7.69, 7.927, 2.426], [1.177, 4.634, 2.27]], "Mg": [[5.448, 0.474, 5.361], [4.862, 0.304, 8.491], [4.661, 5.808, 6.526], [0.536, 2.164, 5.247], [5.087, 3.295, 8.317], [7.687, 8.971, 9.314], [9.958, 8.788, 4.654], [7.262, 7.631, 6.139], [2.605, 7.7, 5.06], [6.557, 3.641, 3.588], [1.983, 0.173, 2.606], [4.913, 9.713, 1.602], [3.092, 5.593, 9.415], [9.91, 8.178, 7.698], [9.938, 4.21, 9.141]], "O": [[5.926, 1.764, 9.391], [4.711, 1.608, 6.95], [5.91, 8.02, 2.631], [8.57, 8.213, 0.946], [1.507, 5.124, 8.361], [6.974, 9.616, 6.254], [3.986, 6.661, 0.909], [1.593, 1.829, 3.604], [4.36, 4.167, 9.882], [3.666, 7.06, 3.511], [4.334, 6.72, 8.212], [0.751, 3.868, 6.162], [6.539, 3.396, 1.492], [3.832, 9.277, 5.729], [5.758, 6.81, 5.099], [3.81, 1.256, 2.46], [7.934, 7.381, 8.035], [0.827, 8.194, 9.469], [1.365, 6.307, 1.513], [2.864, 9.971, 8.52], [5.537, 5.282, 2.863], [0.878, 0.787, 0.857], [2.922, 9.032, 1.212], [6.812, 0.727, 1.643], [6.696, 1.595, 4.062], [9.041, 1.708, 2.657], [1.237, 8.613, 6.337], [1.492, 8.441, 3.389], [9.394, 0.562, 5.446], [5.895, 4.313, 6.849], [7.846, 2.142, 6.746], [2.669, 5.919, 5.987], [0.454, 3.457, 1.07], [9.032, 6.994, 5.304], [8.856, 9.904, 7.998], [3.24, 3.706, 7.082], [8.113, 6.366, 3.017], [8.304, 4.506, 8.044], [2.764, 3.921, 2.58], [8.506, 2.048, 0.178], [9.228, 5.774, 0.016], [8.19, 9.309, 3.429], [2.136, 1.441, 6.298], [7.929, 4.473, 4.915], [6.424, 6.04, 0.06], [5.667, 8.939, 9.716], [3.923, 2.7, 4.675], [0.195, 4.974, 3.654]], "Si": [[9.797, 1.97, 1.211], [6.905, 2.071, 0.61], [5.263, 6.763, 3.537], [8.267, 0.597, 6.636], [8.901, 5.693, 4.271], [3.471, 2.352, 6.209], [1.902, 4.752, 6.809], [7.72, 0.822, 3.085], [3.058, 2.481, 3.247]]}}, "structure_relaxed_by_dft": {"cubic_cell_side_angstrom": 10.006, "positions_angstrom": {"Al": [[7.826, 5.908, 8.995], [5.113, 7.25, 9.632], [1.846, 9.541, 9.882], [2.702, 7.41, 2.051], [7.56, 3.867, 6.612], [2.499, 9.758, 6.769], [5.395, 4.881, 1.058], [9.991, 7.151, 0.649], [7.683, 7.931, 2.418], [1.189, 4.635, 2.294]], "Mg": [[5.434, 0.51, 5.391], [4.862, 0.298, 8.485], [4.63, 5.787, 6.506], [0.546, 2.144, 5.266], [5.101, 3.286, 8.3], [7.697, 8.984, 9.316], [9.963, 8.782, 4.671], [7.234, 7.637, 6.146], [2.603, 7.707, 5.051], [6.618, 3.679, 3.547], [1.988, 0.151, 2.616], [4.915, 9.718, 1.587], [3.121, 5.58, 9.361], [9.905, 8.155, 7.69], [9.954, 4.242, 9.13]], "O": [[5.946, 1.751, 9.386], [4.702, 1.628, 6.982], [5.904, 8.018, 2.608], [8.568, 8.221, 0.948], [1.511, 5.141, 8.341], [6.954, 9.634, 6.281], [3.976, 6.64, 0.877], [1.596, 1.793, 3.624], [4.366, 4.158, 9.861], [3.668, 7.063, 3.497], [4.349, 6.714, 8.19], [0.74, 3.849, 6.171], [6.552, 3.403, 1.466], [3.832, 9.299, 5.72], [5.748, 6.801, 5.081], [3.81, 1.248, 2.456], [7.923, 7.393, 8.046], [0.819, 8.18, 9.478], [1.364, 6.296, 1.52], [2.869, 9.948, 8.52], [5.541, 5.287, 2.842], [0.876, 0.776, 0.855], [2.925, 9.026, 1.217], [6.819, 0.731, 1.648], [6.716, 1.619, 4.065], [9.038, 1.706, 2.65], [1.237, 8.618, 6.335], [1.478, 8.428, 3.392], [9.378, 0.558, 5.453], [5.904, 4.337, 6.853], [7.822, 2.15, 6.769], [2.641, 5.919, 5.968], [0.469, 3.448, 1.084], [9.029, 7.001, 5.334], [8.87, 9.913, 7.994], [3.249, 3.733, 7.082], [8.133, 6.388, 3.019], [8.321, 4.525, 8.04], [2.766, 3.902, 2.616], [8.518, 2.05, 0.165], [9.212, 5.771, 0.032], [8.169, 9.304, 3.446], [2.128, 1.442, 6.328], [7.933, 4.497, 4.913], [6.407, 6.05, 0.053], [5.66, 8.941, 9.716], [3.91, 2.633, 4.693], [0.206, 4.994, 3.672]], "Si": [[9.805, 1.964, 1.207], [6.917, 2.065, 0.61], [5.261, 6.764, 3.528], [8.259, 0.61, 6.646], [8.905, 5.717, 4.284], [3.453, 2.359, 6.241], [1.889, 4.748, 6.794], [7.726, 0.82, 3.097], [3.048, 2.449, 3.264]]}}, "run_times": ["a learned potential's quench at 7 K/ps in LAMMPS, 4 melts to a run, 4 runs (401 atoms): 4,574 to 5,986 s each on 4 vCPUs (AMD EPYC).", "a learned potential's quench of 6 small cells in LAMMPS (82 atoms): 294 s on 4 vCPUs (AMD EPYC).", "r²SCAN relaxation, 6 runs (82 atoms): 16 to 39 s each on 16 vCPUs (AMD EPYC, Intel Xeon).", "r²SCAN single point, 6 runs (82 atoms): 6 to 10 s each on 16 vCPUs (AMD EPYC, Intel Xeon).", "HSE06 single point, 6 runs (82 atoms): 19 to 45 s each on 16 vCPUs (AMD EPYC, Intel Xeon)."]}